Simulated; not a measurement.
{"series": "Thermal ALD from MoOCl4 and Si2Cl6 and then H2", "what_changes": "the film or its face", "about": "These values are gathered from the members' own records, and the series may have further members that aren't given here. A pair of members is compared in the methods that have both. The methods disagree on it if two put it in opposite orders, each by more than any stated margin, and it's otherwise too close to tell if one is within that margin. Signs are counted likewise. A percentage is null where the mean size is within the margin. Agreement between methods doesn't show that they're right.", "quantities": [{"quantity": "the width of the film's window of self-limited growth up to 400 °C, in K (25 for each temperature in it)", "methods_and_checks": ["Our own mean-field simulations of thermal ALD on one face of the film, every 25 °C from 50 to 650 °C, with rate constants from plane-wave DFT: rev-vdW-DF2's structures and vibrations, and each functional's single points. Doses are 10 Pa of the precursor for 2 s and 100 Pa of each co-reactant for 10 s. optB88-vdW is close kin to rev-vdW-DF2, and RPBE has no dispersion, which can give a molecule a false barrier to landing. The model has only the film's own surface and buries free carbon only where a quantity says so, so it can miss the decomposition that ends a real window. It assumes that by-products never return, so that an uphill cycle can run, that a dose of Si or B limits itself, and that just one layer of a compound film can react in a cycle, and mixes freely. It also assumes that H and a co-reactant's own species don't crowd the precursor's, though in DFT's layers they do. Many windows rest on that, so a note gives rev-vdW-DF2's value with shared crowding where it differs. Each cycle has its own list of steps, whose choice can change a carbon-bearing precursor's growth hundreds of times, and decide whether there is any. A full layer can jam, since a step's products need their whole size in it, which can give a false lack of growth. Growth can be very sensitive to those sizes: making one residue 7% smaller cut one cycle's a hundredfold, and giving fragments that differ only in H their own sizes, in place of one, moved some onsets by over 200 K, in several functionals alike. Growth counts as the film's where it's near its composition, the precursor doesn't go on depositing with its residues, and no one foreign solid stays favoured, with over one atom a nm² of its foreign elements on the face, through all the doses (in unlimited growth, the precursor's) of the last cycle, or of most of the last ones where they swing. One usually is after some dose, so a real film may be impure. Growth doesn't count as self-limited where a longer dose of the precursor, or of a co-reactant with Al or Zn, was found to raise the deposit steeply, to several layers. All four functionals put every checked deposition from a halide, a carbonyl or RuO4 too far uphill, by about half of its enthalpy's mean size, so a lack of growth, or etching, may be false even where they agree. This model missed our pass mark against published processes (70% of each outcome right, and temperatures within 50 K, better than guessing their median and 75% in order). So did an earlier version, whose cases guided its changes. It ran at its own doses, on flat faces, and is fitted to no case, but wasn't built blind to any. Growth counted, self-limited or not, at any temperature that the paper tried, unless one foreign solid stayed favoured. The figures are rev-vdW-DF2's. Its new cases are too few for a pass. Of 6 processes that grew the metal, it grew it in 3, but all of those are just old cases with one more dose. In 6 that grew an oxide or a nitride, it grew no metal, but nothing else either. For 7 precursors, its temperatures of decomposition were a mean 219 K from the published ones (42% of the absolute temperature; +162 K with its sign), or 120 K (23%; +40 K) if their carbon can become graphite, against 85 K for guessing their median. Many of the published ones are only upper bounds, and one is disputed. On the old cases, which are no test of the changes, it grew the metal in 19 of the 24 that did (RPBE in 4, and rev-vdW-DF2 in 2 if every adsorbate crowds every other), and wrongly in 3 of the 11 that didn't. It was off by 78 K (16%; +58 K) in 18 lowest reported temperatures of growth, against 47 K for guessing, and by 267 K (50%; +255 K) in 8 of decomposition, or 126 K (24%; +37 K) with graphite, against 86 K. Temperatures outside 50 to 650 °C count as those ends, and without graphite 9 of the 15 precursors didn't decompose below 650 °C. Most of the processes that grew the metal burn the ligands of Ru, Rh or Ir, and none confirms the model's growth from a chloride, or of a silicide or an aluminide. The model also missed our pass mark on published processes for Co, Cu, Ni, Pt, W and four nitrides, with no silicide or aluminide among them. They were listed beforehand, but the model was then changed after runs on closely related cycles, and a few weren't calculated. In rev-vdW-DF2 it grew the metal in 13 of 15 that did (7 if every adsorbate crowds every other, and 4 in RPBE), though two of those were only a Cu precursor's own decomposition. The count stayed at 13 until more of nitrogen's steps were added, which made it 14, but that came after these results had been seen, so the gain is no test. It grew the metal in just 2 of 12 more that had been set aside as poorer tests. It grew a conducting nitride in 2 of 10 that did, and only from 450 °C. Of 28 that gave an oxide, another nitride or nothing, it wrongly grew the conductor in 11 (4 with that crowding), and nothing in 14. With O₂ or O₃ as the only co-reactant, all 12 processes of Co, Cu, Ni and W really gave oxides, but it gave the metal in 7. It was off by a mean 122 K (23% of the absolute temperature; +89 K with its sign) in 11 lowest reported temperatures of growth, most of all on the nitrides, against 79 K for guessing their median. In 11 temperatures of decomposition, many only bounds and none on Cu or Ni, it was off by 264 K (51%; +264 K), or 135 K (26%; +84 K) with graphite, against 66 K. Those figures count as 650 °C the 2 that didn't grow below that, and the 7 that didn't decompose (1 with graphite)."], "members": [{"member": "Mo₃Si(110)", "note": "SiO leaves as fast as its vapour pressure in the model allows at 550 to 650 °C in rev-vdW-DF2; 550 to 650 °C in optB88-vdW. That rate is an upper bound, and the pressure can be several powers of ten off, so any etching, onset or end of growth there is unsure. At 350 °C in r²SCAN+rVV10; 400 °C in optB88-vdW the cycles don't settle, but swing, and their mean is given. Such swings need the model's uniform layer, and may not be real. Up to 400 °C the film is etched as MoOCl3 in only some functionals (75 to 400 °C in RPBE), so that may be their error. Up to 400 °C the film is etched as MoO2Cl2 in only some functionals (200 to 250 and 400 °C in rev-vdW-DF2; 225 to 300 and 400 °C in optB88-vdW), so that may be their error. In rev-vdW-DF2 at 200 to 400 °C a dose converts or removes nearly all of the main solid in the one layer within reach, so with a deeper reach it might go on. Near or below the simulated amounts of O*, DFT's layers rebuild the face or react, so their saturation is unsure, and a real face may go on reacting.", "rev-vdW-DF2": 0.0, "r²SCAN+rVV10": 0.0, "optB88-vdW": 0.0, "RPBE": 0.0}, {"member": "Mo₅Si₃(110)", "note": "SiO leaves as fast as its vapour pressure in the model allows at 550 and 600 °C in rev-vdW-DF2. That rate is an upper bound, and the pressure can be several powers of ten off, so any etching, onset or end of growth there is unsure. Up to 400 °C the film is etched as MoO2Cl2 in only some functionals (375 to 400 °C in rev-vdW-DF2), so that may be their error. Up to 400 °C the film is etched as MoOCl3 in only some functionals (375 to 400 °C in optB88-vdW; 225 and 275 to 400 °C in RPBE), so that may be their error. Near or below the simulated amounts of O*, DFT's layers rebuild the face or react, so their saturation is unsure, and a real face may go on reacting.", "rev-vdW-DF2": 0.0, "r²SCAN+rVV10": 0.0, "optB88-vdW": 0.0, "RPBE": 0.0}, {"member": "hexagonal MoSi₂(10-11)", "note": "SiO leaves as fast as its vapour pressure in the model allows at 625 to 650 °C in optB88-vdW. That rate is an upper bound, and the pressure can be several powers of ten off, so any etching, onset or end of growth there is unsure. Near or below the simulated amounts of Cl* and O*, DFT's layers rebuild the face or react, so their saturation is unsure, and a real face may go on reacting.", "rev-vdW-DF2": 0.0, "r²SCAN+rVV10": 0.0, "optB88-vdW": 0.0, "RPBE": 0.0}, {"member": "tetragonal MoSi₂(110)", "note": "With shared crowding, 0 K. At 400 °C rev-vdW-DF2 favours solid MoO2 after MoOCl4, by 0.55 eV an atom; and SiO2 after Si2Cl6, by 0.96 eV an atom; and SiO2 after H2, by 0.55 eV an atom. The model keeps such atoms on top, for another dose to remove, so a real film may be less pure, or that solid. SiO leaves as fast as its vapour pressure in the model allows at 550 to 650 °C in rev-vdW-DF2; 550 to 650 °C in optB88-vdW; 425 to 525 °C in RPBE. That rate is an upper bound, and the pressure can be several powers of ten off, so any etching, onset or end of growth there is unsure. Up to 400 °C the film is etched as MoOCl3 in only some functionals (300 to 400 °C in RPBE), so that may be their error. In rev-vdW-DF2 at 325 to 400 °C a dose converts or removes nearly all of the main solid in the one layer within reach, so with a deeper reach it might go on.", "rev-vdW-DF2": 50.0, "r²SCAN+rVV10": 0.0, "optB88-vdW": 50.0, "RPBE": 0.0}, {"member": "tetragonal MoSi₂(112)", "note": "SiO leaves as fast as its vapour pressure in the model allows at 575 to 650 °C in rev-vdW-DF2; 575 to 650 °C in optB88-vdW. That rate is an upper bound, and the pressure can be several powers of ten off, so any etching, onset or end of growth there is unsure. Up to 400 °C the film is etched as MoOCl3 in only some functionals (175 to 400 °C in RPBE), so that may be their error. Near or below the simulated amounts of Cl* and O*, DFT's layers rebuild the face or react, so their saturation is unsure, and a real face may go on reacting.", "rev-vdW-DF2": 0.0, "r²SCAN+rVV10": 0.0, "optB88-vdW": 0.0, "RPBE": 0.0}], "agreement": {"margin": 25.0, "all methods but RPBE": {"on_each_member's_sign": {"agree": 0, "disagree": 0, "too_close_to_tell": 5}, "on_each_pair's_order": {"agree": 0, "disagree": 0, "too_close_to_tell": 10}}, "all methods": {"on_each_member's_sign": {"agree": 0, "disagree": 0, "too_close_to_tell": 5}, "on_each_pair's_order": {"agree": 0, "disagree": 0, "too_close_to_tell": 10}}, "r²SCAN+rVV10 against rev-vdW-DF2": {"on_each_member's_sign": {"agree": 0, "disagree": 0, "too_close_to_tell": 5}, "on_each_pair's_order": {"agree": 0, "disagree": 0, "too_close_to_tell": 10}, "mean_difference": -10.0, "mean_absolute_difference_as_percent_of_the_mean_size": null, "mean_absolute_difference_in_changes_between_members_as_percent_of_their_mean_size": null}, "optB88-vdW against rev-vdW-DF2": {"on_each_member's_sign": {"agree": 1, "disagree": 0, "too_close_to_tell": 4}, "on_each_pair's_order": {"agree": 4, "disagree": 0, "too_close_to_tell": 6}, "mean_difference": 0.0, "mean_absolute_difference_as_percent_of_the_mean_size": null, "mean_absolute_difference_in_changes_between_members_as_percent_of_their_mean_size": null}, "RPBE against rev-vdW-DF2": {"on_each_member's_sign": {"agree": 0, "disagree": 0, "too_close_to_tell": 5}, "on_each_pair's_order": {"agree": 0, "disagree": 0, "too_close_to_tell": 10}, "mean_difference": -10.0, "mean_absolute_difference_as_percent_of_the_mean_size": null, "mean_absolute_difference_in_changes_between_members_as_percent_of_their_mean_size": null}}}]}